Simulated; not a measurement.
{"material": "P4₂/ncm AuBr(001) on P-3m1 AgBiS₂(0001)", "family": "junctions of semiconductors and insulators", "design": {"substrate": "AgBiS2", "film": "AuBr", "fit": 1}, "method": "Our DFT code. r²SCAN+rVV10 with PAW at 480 eV and a dipole correction, on two stoichiometric slabs that meet at one interface, in vacuum. A metal's slab is about 12 Å thick, and another's about 18 to 22 Å, or less in the densest crystals. The learned potential PET-MAD, with D3, thins the strained film, relaxes each slab's far face, and searches the placings of a few stored endings. It moves a magnetic metal, and some other magnets, only as a whole, and those thin as a usual metal does. For up to three pairs of endings, DFT then relaxes up to 6 Å on each side of the interface, with the rest of the film rigid, and the same atoms of each slab alone. The values are those of the pair with the highest work of separation less the cost of its two cuts, which is the potential's less what the bare slabs gain in DFT. Band edges are the unstrained bulk crystals' in HSE06, plus spin–orbit shifts from r²SCAN in VASP where an element is as heavy as Cu (in a magnet, only with Se, Br, Te or I). They are lined up by the atoms' potentials in each slab's middle, and followed to the interface along any field there. Where a metal's carriers enter r²SCAN's own bands, they are read just behind the relaxed atoms. The crystals were relaxed once beforehand in VASP's r²SCAN+rVV10, and PET-MAD ranked their faces.", "check_against_measurements": {"summary": "The valence offsets were compared with published measurements on 103 pairs, whatever face was measured, and the conduction offsets on 40, many of them derived from measured gaps. They were 0.91 and 0.93 eV off (root mean square). Half of the valence offsets were within 0.38 eV, but 19 missed by over 1 eV, and the worst by 3.9 eV. Sorted afterwards, those with a face that is said to be made neutral by a partly filled plane, or with a warning of a field, did no better than predicting no change, and those with a gap of over 6 eV were about 1.2 eV off. The work and the dipole are unchecked. About a fifth of the library was added after this comparison: most of its magnets, ordered alloys and semimetals, every crystal of over 24 atoms, and those with Pr, Nd or a noble gas.", "properties": {"valence offset": {"bar": "missed, with a mean error in a change of 0.92 eV, against a bar of 0.35 and 1.76 for predicting no change", "least_change_taken_as_resolved": "0.95 eV"}, "conduction offset": {"bar": "missed, with a mean error in a change of 0.70 eV, against a bar of 0.35 and 1.42 for predicting no change", "least_change_taken_as_resolved": "0.95 eV"}}}, "no_result": "The band edges of bulk AgBiS₂ couldn't be calculated, so no DFT was run on the interface. The electrons did not reach self-consistency.", "run_times": ["r²SCAN+rVV10 potentials and edges of a bulk crystal in our DFT code, 2 runs (8 to 12 atoms): 5 s each on 16 vCPUs (AMD EPYC).", "HSE06 band edges of a bulk crystal in our DFT code, 2 runs (8 to 12 atoms): 9 to 21 s each on 16 vCPUs (AMD EPYC, Intel Xeon).", "structure search with the learned potential PET-MAD and D3 (204 atoms): 232 s on 16 vCPUs (AMD EPYC)."]}